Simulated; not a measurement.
{"series": "Guests between the atoms in GaAl3P4 (P-43m)", "what_changes": "the guest", "about": "These values are gathered from the members' own records, and the series may have further members that aren't given here. A pair of members is compared in the methods that have both. The methods disagree on it if two put it in opposite orders, each by more than any stated margin, and it's otherwise too close to tell if one is within that margin. Signs are counted likewise. A percentage is null where the mean size is within the margin. Agreement between methods doesn't show that they're right.", "quantities": [{"quantity": "the donor level, at which it stops being positive, in eV below the conduction-band bottom", "methods_and_checks": ["Each member is one guest atom in a supercell at one k-point, corrected for the cell's size, and usually by a larger cell in r²SCAN, which in narrow gaps has four. With VASP its structures were searched for in PBEsol and relaxed in r²SCAN, with rVV10 where that is named. The hybrids HSE06 and DD-RSH-CAM, in our DFT code, start mainly from those and from each other's, and r²SCAN's levels are set against HSE06's band edges, so the three aren't independent. Spin–orbit coupling is left out. Where an element has several sites, members may be on different ones. A value that isn't settled is left out, and the members' own records have further doubts. On 104 measured levels r²SCAN was 14% of the gap off on average, which passed our mark. It missed on 3d metals on a site and in Ge. On 105 measured levels HSE06 was 13% of the gap off on average, which passed our mark. It missed on 3d metals on a site, on interstitials and in Ge. On 98 measured levels DD-RSH-CAM was 16% of the gap off on average, which passed our mark. It missed on 3d metals on a site, on interstitials, in Ge, on single acceptors, on interstitial hydrogen and on 3d metals. The tests of the method as it's run here weren't blind: the calculation, and our rules for which values count, were refined after results on those cases had been seen, though nothing was fitted to them. In earlier blind tests against measurement, all three passed our mark on hydrogen and missed it on single donors, and r²SCAN passed it on 3d metals and missed it on single acceptors. A level in the gap is never negative, so the tally of signs says nothing here."], "members": [{"member": "H", "note": "It is (+1/−1) in each method.", "r²SCAN": 0.92, "HSE06": 0.94, "DD-RSH-CAM": 0.99}, {"member": "Li", "note": "A hydrogen-like model gives it in each method.", "r²SCAN": 0.15, "HSE06": 0.15, "DD-RSH-CAM": 0.15}, {"member": "B", "note": "It was also given starting structures that our other runs suggested, which other members may have lacked. At a charge of +3 it has taken one Al's site in r²SCAN, so the atom without a site is the host's.", "r²SCAN": 0.61, "HSE06": 0.58, "DD-RSH-CAM": 0.62}, {"member": "C", "r²SCAN": 1.48, "HSE06": 1.5, "DD-RSH-CAM": 1.56}, {"member": "N", "r²SCAN": 1.89, "HSE06": 1.93, "DD-RSH-CAM": 1.98}, {"member": "O", "note": "None was found in each method."}, {"member": "F", "note": "It is (+1/−1) in each method.", "r²SCAN": 1.84, "HSE06": 1.79, "DD-RSH-CAM": 1.81}, {"member": "Na", "note": "A hydrogen-like model gives it in each method.", "r²SCAN": 0.15, "HSE06": 0.15, "DD-RSH-CAM": 0.15}, {"member": "Mg", "note": "It is (+2/0) in each method. It was also given starting structures that our other runs suggested, which other members may have lacked. At a charge of 0 it has taken one Ga's site in r²SCAN, so the atom without a site is the host's.", "r²SCAN": 0.63, "HSE06": 0.63, "DD-RSH-CAM": 0.65}, {"member": "Si", "note": "It is (+2/0) in r²SCAN. At a charge of +4 it has taken one Al's site in r²SCAN, so the atom without a site is the host's.", "r²SCAN": 1.04, "HSE06": 1.06, "DD-RSH-CAM": 1.02}, {"member": "Cl", "note": "It is (+1/−1) in each method.", "r²SCAN": 0.92, "HSE06": 0.94, "DD-RSH-CAM": 1.01}, {"member": "Ar", "note": "It is (+2/0) in each method. Its charges are probably the host's.", "r²SCAN": 1.54, "HSE06": 1.56, "DD-RSH-CAM": 1.62}, {"member": "K", "note": "A hydrogen-like model gives it in each method.", "r²SCAN": 0.15, "HSE06": 0.15, "DD-RSH-CAM": 0.15}, {"member": "Cr", "note": "A spread carrier makes it less sure in HSE06. It isn't settled in DD-RSH-CAM.", "r²SCAN": 0.06, "HSE06": 0.07}, {"member": "Mn", "note": "It isn't settled in DD-RSH-CAM.", "r²SCAN": 0.42, "HSE06": 0.25}, {"member": "Fe", "note": "It isn't settled in DD-RSH-CAM.", "r²SCAN": 0.72, "HSE06": 0.38}, {"member": "Co", "note": "It isn't settled in DD-RSH-CAM.", "r²SCAN": 0.61, "HSE06": 0.22}, {"member": "Ni", "note": "It isn't settled in DD-RSH-CAM.", "r²SCAN": 1.61, "HSE06": 1.2}, {"member": "Cu", "note": "A hydrogen-like model gives it in r²SCAN and HSE06. It isn't settled in DD-RSH-CAM.", "r²SCAN": 0.15, "HSE06": 0.15}, {"member": "Zn", "note": "It is (+2/0) in each method. At a charge of 0 it has taken one Ga's site in r²SCAN, so the atom without a site is the host's.", "r²SCAN": 0.9, "HSE06": 0.89, "DD-RSH-CAM": 0.89}, {"member": "As", "note": "It is (+1/−1) in each method. It was also given starting structures that our other runs suggested, which other members may have lacked. At a charge of +4 it has taken one Al's site in r²SCAN, so the atom without a site is the host's. At a charge of +1 and −1 it has taken one P's site in r²SCAN, so the atom without a site is the host's.", "r²SCAN": 0.88, "HSE06": 0.87, "DD-RSH-CAM": 0.93}, {"member": "Mo", "r²SCAN": 1.15, "HSE06": 1.15, "DD-RSH-CAM": 1.18}, {"member": "Ru", "r²SCAN": 1.0, "HSE06": 1.01, "DD-RSH-CAM": 1.18}, {"member": "Pd", "r²SCAN": 2.19, "HSE06": 2.26, "DD-RSH-CAM": 2.2}, {"member": "Ag", "note": "It is (+1/−1) in each method.", "r²SCAN": 0.31, "HSE06": 0.29, "DD-RSH-CAM": 0.32}, {"member": "Ta", "r²SCAN": 0.53, "HSE06": 0.5, "DD-RSH-CAM": 0.57}, {"member": "W", "r²SCAN": 1.04, "HSE06": 1.02, "DD-RSH-CAM": 1.08}, {"member": "Pt", "r²SCAN": 1.73, "HSE06": 1.82, "DD-RSH-CAM": 1.9}, {"member": "Au", "note": "It is (+1/−1) in HSE06 and DD-RSH-CAM.", "r²SCAN": 0.68, "HSE06": 0.59, "DD-RSH-CAM": 0.62}], "agreement": {"margin": 0.05, "all methods": {"on_each_member's_sign": {"agree": 28, "disagree": 0}, "on_each_pair's_order": {"agree": 340, "disagree": 8, "too_close_to_tell": 30}}, "HSE06 against r²SCAN": {"on_each_member's_sign": {"agree": 28, "disagree": 0}, "on_each_pair's_order": {"agree": 345, "disagree": 7, "too_close_to_tell": 26}, "mean_difference": -0.0446, "mean_absolute_difference_as_percent_of_the_mean_size": 7.5, "mean_absolute_difference_in_changes_between_members_as_percent_of_their_mean_size": 16.7}, "DD-RSH-CAM against r²SCAN": {"on_each_member's_sign": {"agree": 22, "disagree": 0}, "on_each_pair's_order": {"agree": 209, "disagree": 1, "too_close_to_tell": 21}, "mean_difference": 0.0386, "mean_absolute_difference_as_percent_of_the_mean_size": 5.0, "mean_absolute_difference_in_changes_between_members_as_percent_of_their_mean_size": 9.7}}}, {"quantity": "the acceptor level, at which it turns negative, in eV above the valence-band top", "methods_and_checks": ["Each member is one guest atom in a supercell at one k-point, corrected for the cell's size, and usually by a larger cell in r²SCAN, which in narrow gaps has four. With VASP its structures were searched for in PBEsol and relaxed in r²SCAN, with rVV10 where that is named. The hybrids HSE06 and DD-RSH-CAM, in our DFT code, start mainly from those and from each other's, and r²SCAN's levels are set against HSE06's band edges, so the three aren't independent. Spin–orbit coupling is left out. Where an element has several sites, members may be on different ones. A value that isn't settled is left out, and the members' own records have further doubts. On 104 measured levels r²SCAN was 14% of the gap off on average, which passed our mark. It missed on 3d metals on a site and in Ge. On 105 measured levels HSE06 was 13% of the gap off on average, which passed our mark. It missed on 3d metals on a site, on interstitials and in Ge. On 98 measured levels DD-RSH-CAM was 16% of the gap off on average, which passed our mark. It missed on 3d metals on a site, on interstitials, in Ge, on single acceptors, on interstitial hydrogen and on 3d metals. The tests of the method as it's run here weren't blind: the calculation, and our rules for which values count, were refined after results on those cases had been seen, though nothing was fitted to them. In earlier blind tests against measurement, all three passed our mark on hydrogen and missed it on single donors, and r²SCAN passed it on 3d metals and missed it on single acceptors. A level in the gap is never negative, so the tally of signs says nothing here."], "members": [{"member": "H", "note": "It is (+1/−1) in each method.", "r²SCAN": 1.38, "HSE06": 1.36, "DD-RSH-CAM": 1.46}, {"member": "Li", "note": "None was found in each method."}, {"member": "B", "note": "It was also given starting structures that our other runs suggested, which other members may have lacked. At a charge of +3 it has taken one Al's site in r²SCAN, so the atom without a site is the host's.", "r²SCAN": 1.91, "HSE06": 1.86, "DD-RSH-CAM": 1.93}, {"member": "C", "r²SCAN": 1.86, "HSE06": 1.7, "DD-RSH-CAM": 1.87}, {"member": "N", "r²SCAN": 1.54, "HSE06": 1.49, "DD-RSH-CAM": 1.6}, {"member": "O", "note": "It is (0/−2) in each method.", "r²SCAN": 1.64, "HSE06": 1.67, "DD-RSH-CAM": 1.78}, {"member": "F", "note": "It is (+1/−1) in each method.", "r²SCAN": 0.47, "HSE06": 0.52, "DD-RSH-CAM": 0.65}, {"member": "Na", "note": "None was found in each method."}, {"member": "Mg", "note": "None is counted, though there may be one, in each method. It was also given starting structures that our other runs suggested, which other members may have lacked. At a charge of 0 it has taken one Ga's site in r²SCAN, so the atom without a site is the host's."}, {"member": "Si", "note": "At a charge of +4 it has taken one Al's site in r²SCAN, so the atom without a site is the host's.", "r²SCAN": 2.24, "HSE06": 2.25, "DD-RSH-CAM": 2.34}, {"member": "Cl", "note": "It is (+1/−1) in each method.", "r²SCAN": 1.39, "HSE06": 1.37, "DD-RSH-CAM": 1.45}, {"member": "Ar", "note": "None was found in each method. Its charges are probably the host's."}, {"member": "K", "note": "None was found in each method."}, {"member": "Cr", "note": "None was found in r²SCAN and HSE06. It isn't settled in DD-RSH-CAM."}, {"member": "Mn", "note": "None was found in r²SCAN and HSE06. It isn't settled in DD-RSH-CAM."}, {"member": "Fe", "note": "None was found in r²SCAN and HSE06. It isn't settled in DD-RSH-CAM."}, {"member": "Co", "note": "None was found in HSE06. None is counted, though there may be one, in DD-RSH-CAM.", "r²SCAN": 2.01}, {"member": "Ni", "note": "None was found in r²SCAN and HSE06. None is counted, though there may be one, in DD-RSH-CAM."}, {"member": "Cu", "note": "None was found in r²SCAN and HSE06. It isn't settled in DD-RSH-CAM."}, {"member": "Zn", "note": "None is counted, though there may be one, in each method. At a charge of 0 it has taken one Ga's site in r²SCAN, so the atom without a site is the host's."}, {"member": "As", "note": "It is (+1/−1) in each method. It was also given starting structures that our other runs suggested, which other members may have lacked. At a charge of +4 it has taken one Al's site in r²SCAN, so the atom without a site is the host's. At a charge of +1 and −1 it has taken one P's site in r²SCAN, so the atom without a site is the host's.", "r²SCAN": 1.43, "HSE06": 1.43, "DD-RSH-CAM": 1.53}, {"member": "Mo", "note": "None is counted, though there may be one, in each method."}, {"member": "Ru", "note": "It is (0/−2) in each method.", "r²SCAN": 2.06, "HSE06": 2.13, "DD-RSH-CAM": 2.42}, {"member": "Pd", "note": "None is counted, though there may be one, in each method."}, {"member": "Ag", "note": "It is (+1/−1) in each method.", "r²SCAN": 1.99, "HSE06": 2.01, "DD-RSH-CAM": 2.14}, {"member": "Ta", "r²SCAN": 2.28, "HSE06": 2.31, "DD-RSH-CAM": 2.39}, {"member": "W", "note": "None is counted, though there may be one, in each method."}, {"member": "Pt", "note": "None was found in each method."}, {"member": "Au", "note": "It is (+1/−1) in HSE06 and DD-RSH-CAM.", "r²SCAN": 1.72, "HSE06": 1.71, "DD-RSH-CAM": 1.84}], "agreement": {"margin": 0.05, "all methods": {"on_each_member's_sign": {"agree": 13, "disagree": 0}, "on_each_pair's_order": {"agree": 68, "disagree": 1, "too_close_to_tell": 9}}, "HSE06 against r²SCAN": {"on_each_member's_sign": {"agree": 13, "disagree": 0}, "on_each_pair's_order": {"agree": 70, "disagree": 0, "too_close_to_tell": 8}, "mean_difference": -0.00769, "mean_absolute_difference_as_percent_of_the_mean_size": 2.4, "mean_absolute_difference_in_changes_between_members_as_percent_of_their_mean_size": 12.0}, "DD-RSH-CAM against r²SCAN": {"on_each_member's_sign": {"agree": 13, "disagree": 0}, "on_each_pair's_order": {"agree": 70, "disagree": 1, "too_close_to_tell": 7}, "mean_difference": 0.115, "mean_absolute_difference_as_percent_of_the_mean_size": 6.8, "mean_absolute_difference_in_changes_between_members_as_percent_of_their_mean_size": 17.5}}}, {"quantity": "formation energy from the elements at 0 K, with the Fermi level in mid-gap, in eV", "methods_and_checks": ["The guest comes from its element at 0 K, and any atom that it replaces returns to its own, so no compound limits their chemical potentials. The Fermi level is in the middle of HSE06's gap, and each method has its own lowest charge there. The elements have r²SCAN's structures and magnetic orders in each method, but for weak moments and moves worth under 0.05 eV, and any change that r²SCAN found in a larger supercell is added in each. Unless it's noted otherwise, the r²SCAN and rev-vdW-DF2 values are VASP's, shifted by our DFT code's difference from it on single points in r²SCAN. The HSE06 value comes from the same code and supercells as its levels, with no dispersion forces. The rev-vdW-DF2 value comes from single points in VASP on r²SCAN's structures and spins, at each charge within 0.5 eV of the lowest in r²SCAN. HSE06's and rev-vdW-DF2's formation energies haven't been checked against measurements."], "members": [{"member": "H", "r²SCAN": 1.25, "HSE06": 1.26, "rev-vdW-DF2": 1.3}, {"member": "Li", "r²SCAN": -0.53, "HSE06": -0.5, "rev-vdW-DF2": -0.44}, {"member": "B", "note": "It was also given starting structures that our other runs suggested, which other members may have lacked. At a charge of +3 it has taken one Al's site in r²SCAN, so the atom without a site is the host's.", "r²SCAN": 3.69, "HSE06": 3.78, "rev-vdW-DF2": 3.62}, {"member": "C", "r²SCAN": 4.32, "HSE06": 4.55, "rev-vdW-DF2": 4.41}, {"member": "N", "r²SCAN": 1.64, "HSE06": 1.88, "rev-vdW-DF2": 1.67}, {"member": "O", "r²SCAN": -1.75, "HSE06": -1.63, "rev-vdW-DF2": -1.72}, {"member": "F", "r²SCAN": -2.57, "HSE06": -2.37, "rev-vdW-DF2": -2.6}, {"member": "Na", "r²SCAN": 1.05, "HSE06": 1.18, "rev-vdW-DF2": 1.2}, {"member": "Mg", "note": "It was also given starting structures that our other runs suggested, which other members may have lacked. At a charge of 0 it has taken one Ga's site in r²SCAN, so the atom without a site is the host's.", "r²SCAN": 1.18, "HSE06": 1.26, "rev-vdW-DF2": 1.31}, {"member": "Si", "note": "At a charge of +4 it has taken one Al's site in r²SCAN, so the atom without a site is the host's.", "r²SCAN": 4.09, "HSE06": 4.08, "rev-vdW-DF2": 3.75}, {"member": "Cl", "r²SCAN": 2.19, "HSE06": 2.27, "rev-vdW-DF2": 1.96}, {"member": "Ar", "note": "Its charges are probably the host's.", "r²SCAN": 5.59, "HSE06": 5.58, "rev-vdW-DF2": 5.13}, {"member": "K", "r²SCAN": 3.42, "HSE06": 3.54, "rev-vdW-DF2": 3.22}, {"member": "Cr", "note": "HSE06's value rests on elemental Cr, and a hybrid is poorly suited to a magnetic metal.", "r²SCAN": 1.48, "HSE06": 1.18, "rev-vdW-DF2": 1.96}, {"member": "Mn", "note": "The charge in mid-gap is +2 in r²SCAN, +2 in HSE06, +1 in rev-vdW-DF2. HSE06's value rests on elemental Mn, and a hybrid is poorly suited to a magnetic metal.", "r²SCAN": 1.31, "HSE06": 0.9, "rev-vdW-DF2": 1.8}, {"member": "Fe", "note": "HSE06's value rests on elemental Fe, and a hybrid is poorly suited to a magnetic metal.", "r²SCAN": 1.96, "HSE06": 1.52, "rev-vdW-DF2": 2.14}, {"member": "Co", "note": "HSE06's value rests on elemental Co, and a hybrid is poorly suited to a magnetic metal.", "r²SCAN": 1.48, "HSE06": 0.8, "rev-vdW-DF2": 1.91}, {"member": "Ni", "note": "HSE06's value rests on elemental Ni, and a hybrid is poorly suited to a magnetic metal.", "r²SCAN": 1.06, "HSE06": 0.86, "rev-vdW-DF2": 0.96}, {"member": "Cu", "r²SCAN": 1.12, "HSE06": 0.96, "rev-vdW-DF2": 1.17}, {"member": "Zn", "note": "At a charge of 0 it has taken one Ga's site in r²SCAN, so the atom without a site is the host's.", "r²SCAN": 2.05, "HSE06": 2.06, "rev-vdW-DF2": 2.16}, {"member": "As", "note": "It was also given starting structures that our other runs suggested, which other members may have lacked. At a charge of +4 it has taken one Al's site in r²SCAN, so the atom without a site is the host's. At a charge of +1 and −1 it has taken one P's site in r²SCAN, so the atom without a site is the host's.", "r²SCAN": 3.61, "HSE06": 3.54, "rev-vdW-DF2": 3.47}, {"member": "Mo", "note": "The charge in mid-gap is +1 in r²SCAN, +1 in HSE06, 0 in rev-vdW-DF2. HSE06's value rests on elemental Mo, and a hybrid is poorly suited to a metal with partly filled d bands.", "r²SCAN": 2.99, "HSE06": 2.84, "rev-vdW-DF2": 3.03}, {"member": "Ru", "note": "HSE06's value rests on elemental Ru, and a hybrid is poorly suited to a metal with partly filled d bands.", "r²SCAN": 2.33, "HSE06": 1.89, "rev-vdW-DF2": 2.54}, {"member": "Pd", "note": "HSE06's value rests on elemental Pd, and a hybrid is poorly suited to a metal with partly filled d bands.", "r²SCAN": 0.87, "HSE06": 0.48, "rev-vdW-DF2": 0.86}, {"member": "Ag", "r²SCAN": 2.15, "HSE06": 2.08, "rev-vdW-DF2": 2.11}, {"member": "Ta", "note": "HSE06's value rests on elemental Ta, and a hybrid is poorly suited to a metal with partly filled d bands.", "r²SCAN": 3.42, "HSE06": 3.36, "rev-vdW-DF2": 3.57}, {"member": "W", "note": "HSE06's value rests on elemental W, and a hybrid is poorly suited to a metal with partly filled d bands.", "r²SCAN": 4.14, "HSE06": 4.12, "rev-vdW-DF2": 4.19}, {"member": "Pt", "note": "HSE06's value rests on elemental Pt, and a hybrid is poorly suited to a metal with partly filled d bands.", "r²SCAN": 1.49, "HSE06": 1.21, "rev-vdW-DF2": 1.51}, {"member": "Au", "r²SCAN": 2.51, "HSE06": 2.44, "rev-vdW-DF2": 2.46}], "agreement": {"margin": 0.1, "all methods": {"on_each_member's_sign": {"agree": 29, "disagree": 0}, "on_each_pair's_order": {"agree": 354, "disagree": 20, "too_close_to_tell": 32}}, "HSE06 against r²SCAN": {"on_each_member's_sign": {"agree": 29, "disagree": 0}, "on_each_pair's_order": {"agree": 367, "disagree": 10, "too_close_to_tell": 29}, "mean_difference": -0.0834, "mean_absolute_difference_as_percent_of_the_mean_size": 7.6, "mean_absolute_difference_in_changes_between_members_as_percent_of_their_mean_size": 13.3}, "rev-vdW-DF2 against r²SCAN": {"on_each_member's_sign": {"agree": 29, "disagree": 0}, "on_each_pair's_order": {"agree": 377, "disagree": 6, "too_close_to_tell": 23}, "mean_difference": 0.0383, "mean_absolute_difference_as_percent_of_the_mean_size": 6.6, "mean_absolute_difference_in_changes_between_members_as_percent_of_their_mean_size": 12.0}}}, {"quantity": "its charge with the Fermi level in mid-gap", "methods_and_checks": ["Each member is one guest atom in a supercell at one k-point, corrected for the cell's size, and usually by a larger cell in r²SCAN, which in narrow gaps has four. With VASP its structures were searched for in PBEsol and relaxed in r²SCAN, with rVV10 where that is named. The hybrids HSE06 and DD-RSH-CAM, in our DFT code, start mainly from those and from each other's, and r²SCAN's levels are set against HSE06's band edges, so the three aren't independent. Spin–orbit coupling is left out. Where an element has several sites, members may be on different ones. A value that isn't settled is left out, and the members' own records have further doubts. On 104 measured levels r²SCAN was 14% of the gap off on average, which passed our mark. It missed on 3d metals on a site and in Ge. On 105 measured levels HSE06 was 13% of the gap off on average, which passed our mark. It missed on 3d metals on a site, on interstitials and in Ge. On 98 measured levels DD-RSH-CAM was 16% of the gap off on average, which passed our mark. It missed on 3d metals on a site, on interstitials, in Ge, on single acceptors, on interstitial hydrogen and on 3d metals. The tests of the method as it's run here weren't blind: the calculation, and our rules for which values count, were refined after results on those cases had been seen, though nothing was fitted to them. In earlier blind tests against measurement, all three passed our mark on hydrogen and missed it on single donors, and r²SCAN passed it on 3d metals and missed it on single acceptors. In the tallies, a charge of 0 or two equal charges count as too close to tell."], "members": [{"member": "H", "r²SCAN": 1.0, "HSE06": 1.0, "DD-RSH-CAM": 1.0}, {"member": "Li", "r²SCAN": 1.0, "HSE06": 1.0, "DD-RSH-CAM": 1.0}, {"member": "B", "note": "It was also given starting structures that our other runs suggested, which other members may have lacked. At a charge of +3 it has taken one Al's site in r²SCAN, so the atom without a site is the host's.", "r²SCAN": 1.0, "HSE06": 1.0, "DD-RSH-CAM": 1.0}, {"member": "C", "r²SCAN": 0.0, "HSE06": 0.0, "DD-RSH-CAM": 0.0}, {"member": "N", "r²SCAN": 0.0, "HSE06": 0.0, "DD-RSH-CAM": 0.0}, {"member": "O", "r²SCAN": 0.0, "HSE06": 0.0, "DD-RSH-CAM": 0.0}, {"member": "F", "r²SCAN": -1.0, "HSE06": -1.0, "DD-RSH-CAM": -1.0}, {"member": "Na", "r²SCAN": 1.0, "HSE06": 1.0, "DD-RSH-CAM": 1.0}, {"member": "Mg", "note": "It was also given starting structures that our other runs suggested, which other members may have lacked. At a charge of 0 it has taken one Ga's site in r²SCAN, so the atom without a site is the host's.", "r²SCAN": 2.0, "HSE06": 2.0, "DD-RSH-CAM": 2.0}, {"member": "Si", "note": "At a charge of +4 it has taken one Al's site in r²SCAN, so the atom without a site is the host's.", "r²SCAN": 2.0, "HSE06": 2.0, "DD-RSH-CAM": 2.0}, {"member": "Cl", "r²SCAN": 1.0, "HSE06": 1.0, "DD-RSH-CAM": 1.0}, {"member": "Ar", "note": "Its charges are probably the host's.", "r²SCAN": 0.0, "HSE06": 0.0, "DD-RSH-CAM": 0.0}, {"member": "K", "r²SCAN": 1.0, "HSE06": 1.0, "DD-RSH-CAM": 1.0}, {"member": "Cr", "r²SCAN": 1.0, "HSE06": 1.0}, {"member": "Mn", "r²SCAN": 2.0, "HSE06": 2.0}, {"member": "Fe", "r²SCAN": 1.0, "HSE06": 1.0}, {"member": "Co", "r²SCAN": 1.0, "HSE06": 1.0}, {"member": "Ni", "r²SCAN": 0.0, "HSE06": 0.0}, {"member": "Cu", "r²SCAN": 1.0, "HSE06": 1.0}, {"member": "Zn", "note": "At a charge of 0 it has taken one Ga's site in r²SCAN, so the atom without a site is the host's.", "r²SCAN": 2.0, "HSE06": 2.0, "DD-RSH-CAM": 2.0}, {"member": "As", "note": "It was also given starting structures that our other runs suggested, which other members may have lacked. At a charge of +4 it has taken one Al's site in r²SCAN, so the atom without a site is the host's. At a charge of +1 and −1 it has taken one P's site in r²SCAN, so the atom without a site is the host's.", "r²SCAN": 1.0, "HSE06": 1.0, "DD-RSH-CAM": 1.0}, {"member": "Mo", "r²SCAN": 1.0, "HSE06": 0.0, "DD-RSH-CAM": 1.0}, {"member": "Ru", "r²SCAN": 1.0, "HSE06": 1.0, "DD-RSH-CAM": 1.0}, {"member": "Pd", "r²SCAN": 0.0, "HSE06": 0.0, "DD-RSH-CAM": 0.0}, {"member": "Ag", "r²SCAN": 1.0, "HSE06": 1.0, "DD-RSH-CAM": 1.0}, {"member": "Ta", "r²SCAN": 1.0, "HSE06": 1.0, "DD-RSH-CAM": 1.0}, {"member": "W", "r²SCAN": 1.0, "HSE06": 1.0, "DD-RSH-CAM": 1.0}, {"member": "Pt", "r²SCAN": 0.0, "HSE06": 0.0, "DD-RSH-CAM": 0.0}, {"member": "Au", "r²SCAN": 1.0, "HSE06": 1.0, "DD-RSH-CAM": 1.0}], "agreement": {"all methods": {"on_each_member's_sign": {"agree": 21, "disagree": 0, "too_close_to_tell": 8}, "on_each_pair's_order": {"agree": 236, "disagree": 0, "too_close_to_tell": 170}}, "HSE06 against r²SCAN": {"on_each_member's_sign": {"agree": 21, "disagree": 0, "too_close_to_tell": 8}, "on_each_pair's_order": {"agree": 236, "disagree": 0, "too_close_to_tell": 170}, "mean_difference": -0.0345, "mean_absolute_difference_as_percent_of_the_mean_size": 3.8, "mean_absolute_difference_in_changes_between_members_as_percent_of_their_mean_size": 9.5}, "DD-RSH-CAM against r²SCAN": {"on_each_member's_sign": {"agree": 17, "disagree": 0, "too_close_to_tell": 6}, "on_each_pair's_order": {"agree": 157, "disagree": 0, "too_close_to_tell": 96}, "mean_difference": 0.0, "mean_absolute_difference_as_percent_of_the_mean_size": 0.0, "mean_absolute_difference_in_changes_between_members_as_percent_of_their_mean_size": 0.0}}}, {"quantity": "the distance from the guest to its nearest atom at that charge, in Å", "methods_and_checks": ["It is VASP's, in the first supercell, after a search in PBEsol, and wasn't checked against measurement. Each functional relaxes from the last one's structure, and stops once it's predicted to gain under 8 meV more (16 in r²SCAN, after its first step), so distances may be a few hundredths of an Å off its own minimum, or still the last one's."], "members": [{"member": "H", "r²SCAN": 1.41}, {"member": "Li"}, {"member": "B", "note": "It was also given starting structures that our other runs suggested, which other members may have lacked. At a charge of +3 it has taken one Al's site in r²SCAN, so the atom without a site is the host's.", "r²SCAN": 1.89}, {"member": "C", "r²SCAN": 1.7}, {"member": "N", "r²SCAN": 1.66}, {"member": "O", "r²SCAN": 1.61}, {"member": "F", "r²SCAN": 2.06}, {"member": "Na", "r²SCAN": 2.54}, {"member": "Mg", "note": "It was also given starting structures that our other runs suggested, which other members may have lacked. At a charge of 0 it has taken one Ga's site in r²SCAN, so the atom without a site is the host's.", "r²SCAN": 2.43}, {"member": "Si", "note": "At a charge of +4 it has taken one Al's site in r²SCAN, so the atom without a site is the host's."}, {"member": "Cl", "r²SCAN": 2.11}, {"member": "Ar", "note": "Its charges are probably the host's.", "r²SCAN": 2.49}, {"member": "K", "r²SCAN": 2.63}, {"member": "Cr", "r²SCAN": 2.42}, {"member": "Mn", "r²SCAN": 2.4}, {"member": "Fe", "r²SCAN": 2.35}, {"member": "Co", "r²SCAN": 2.47}, {"member": "Ni", "r²SCAN": 2.36}, {"member": "Cu"}, {"member": "Zn", "note": "At a charge of 0 it has taken one Ga's site in r²SCAN, so the atom without a site is the host's.", "r²SCAN": 2.39}, {"member": "As", "note": "It was also given starting structures that our other runs suggested, which other members may have lacked. At a charge of +4 it has taken one Al's site in r²SCAN, so the atom without a site is the host's. At a charge of +1 and −1 it has taken one P's site in r²SCAN, so the atom without a site is the host's.", "r²SCAN": 2.42}, {"member": "Mo", "r²SCAN": 2.52}, {"member": "Ru", "r²SCAN": 2.5}, {"member": "Pd", "r²SCAN": 2.47}, {"member": "Ag", "r²SCAN": 2.48}, {"member": "Ta", "r²SCAN": 2.49}, {"member": "W", "r²SCAN": 2.51}, {"member": "Pt", "r²SCAN": 2.49}, {"member": "Au", "r²SCAN": 2.48}]}]}